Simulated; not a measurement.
{"property": "nucleation of a metal on a surface: a small cluster, flat against heaped", "metal": "Sb", "atoms": 4, "substrate": "bare α-Al₂O₃(0001)", "series": ["Sb clusters on bare α-Al₂O₃(0001), by the number of atoms", "Clusters of 4 atoms on bare α-Al₂O₃(0001), by the metal", "Clusters of 4 Sb atoms, by the substrate"], "slab": "The slab was cut from the bulk crystal, with 4 Al–O₃–Al layers, of which the lowest is held. Its back is bare and relaxed. Its cell has 140 atoms.", "method": "Plane-wave PAW DFT, with a dipole correction, a 2×2 k-mesh and 0.03 eV of Gaussian smearing, from which the energies are extrapolated to none. r²SCAN+rVV10 (cutoff 570 eV) chose the structures. PBEsol (510 eV) and rev-vdW-DF2 (510 eV) relaxed those again wherever they give a value, with no wider search. All are on r²SCAN+rVV10's lattice. HSE06+D3(BJ) (510 eV) gives single points on r²SCAN+rVV10's structures. In the DFT code each final energy had a search for lower electronic states with collinear spins, which doesn't try every magnetic order. There is no spin–orbit, zero-point or thermal term, and no vibrations were calculated. The free atom is in each method's lowest state, which needn't be the real atom's.", "search": "The learned potentials PET-MAD-S v1.6.0 and PET-OMat-S v1.0.0 (with D3) and a third one relaxed 450 random, grown and altered starts, and any that split or came within 4.3 Å of its periodic image was dropped. r²SCAN+rVV10 at 450 eV on a 1×1 k-mesh shifted off Γ began to relax 19 of their low structures, and went on with 7, of which 4 had the full settings. A potential also chose some of the relaxations' steps, but every structure here ends on DFT's own forces (at most 0.06 eV/Å, or 0.08 in the other relaxed methods).", "definitions": "A cluster is heaped if an atom sits on top of others, or stands over 1.2 Å above one and clearly further from the slab, so an upright one counts. Any other is called flat, and can be tilted, puckered or even three-dimensional. Either may be a saddle. One under which a bond of the slab has parted counts apart, as reacted. Reactions, alloying and defects weren't searched for. But for their difference, the energies are of the lower of flat and heaped, and a positive binding is a gain.", "known_errors": "This method missed our own marks against measurements. In r²SCAN+rVV10, dimers' binding on metals had a median error of 47% (0.09 eV; always guessing the measured median gives 34%), too strong in 6 of 14, with the right sign in 10 of 11 changes over 0.1 eV. Lone atoms' binding, nearly all on metals, had a median error of 26% (0.53 eV; always guessing the measured median gives 15%), too strong in 21 of 26, with the right sign in 48 of 62 changes over 0.1 eV. Whether the flat cluster of six is the lower gave the observed wetting in 50 of 59 pairs, and wrongly said 'wets' in 9 and 'does not wet' in 0, while guessing that metals alone are wetted gets 50. No nitride, silica or passivated face was among these. A search of twice the effort from another seed, on 25 random pairs of this sort, ended over 0.1 eV lower for 8 of 129 structures and as much higher for 1 (by at most 1.2 eV, or 11% of that one's binding against free atoms). It found 6 forms that the first hadn't, and missed 3. With a denser mesh (and a metal one layer thicker) or a wider sheet, the binding per atom of 12 clusters of four against free atoms moved by at most 0.09 eV (2%). Heaped less flat moved by at most 0.11 eV (10% of its mean size), but for one case whose new search missed the lowest heap, by 2.0 eV.", "note": "Its flat form's atoms differ in height by 1.1 Å, so that form isn't a level layer.", "energies_eV": {"heaped less flat, for the whole cluster (positive if flat is lower)": {"r²SCAN+rVV10": -0.41, "PBEsol": -0.49, "rev-vdW-DF2": -0.38, "HSE06+D3(BJ)": -0.19}, "binding per atom, against lone adatoms": {"r²SCAN+rVV10": 1.42, "PBEsol": 1.62, "rev-vdW-DF2": 1.43, "HSE06+D3(BJ)": 1.49}, "binding of the last atom, against a lone adatom": {"r²SCAN+rVV10": 1.85, "PBEsol": 2.25, "rev-vdW-DF2": 1.94}, "binding per atom, against free atoms": {"r²SCAN+rVV10": 2.52, "PBEsol": 2.79, "rev-vdW-DF2": 2.66, "HSE06+D3(BJ)": 2.67}, "binding against two clusters, of 2 and 2 atoms": {"r²SCAN+rVV10": 1.63, "PBEsol": 1.76, "rev-vdW-DF2": 1.49, "HSE06+D3(BJ)": 1.69}}, "agreement_on_the_sign": {"heaped less flat, for the whole cluster (positive if flat is lower)": "all 4 methods agree", "binding per atom, against lone adatoms": "all 4 methods agree"}, "structures_in_r²SCAN+rVV10": {"surface_cell_ang": [[12.58, 0.0], [-6.29, 10.89]], "flat": {"shape": "planar", "raised_atoms": 0, "distances_between_neighbours_ang": [2.8, 2.81, 2.91, 2.93], "each_atom's_nearest_in_the_slab_ang": ["O 2.28", "Al 2.73", "O 2.17", "Al 2.73"], "heights_over_the_clean_slab's_highest_atom_but_H_ang": [2.02, 3.02, 2.05, 3.13], "largest_move_of_a_slab_atom_but_H_ang": 0.78, "bader_charge_e": 0.02, "atoms'_Hirshfeld_moments_muB": [0.0, 0.0, 0.0, 0.0], "moment_of_the_cell_muB": 0.0, "highest_filled_and_lowest_empty_level_on_the_mesh_from_the_vacuum_eV": [-5.07, -3.3], "binding_within_the_cluster_lifted_off_and_frozen_eV": 7.07, "binding_of_that_frozen_cluster_to_the_slab_eV": 2.62, "distance_to_its_periodic_image_ang": 8.7, "atoms_from_its_middle_ang": ["Sb -0.47 -1.86 -0.53", "Sb 0.47 1.88 0.47", "Sb 1.97 -0.28 -0.51", "Sb -1.96 0.25 0.57"], "nearest_slab_atoms_ang": ["O 1.62 -0.32 -2.65", "O -1.01 -0.97 -2.57", "O 0.63 -2.96 -2.74", "Al 0.96 2.74 -2.08", "Al -2.62 -0.26 -2.03", "O -1.94 -3.38 -2.69", "O 4.19 0.14 -2.69", "Al 1.95 -1.97 -3.33", "O 2.51 2.16 -2.70", "O -0.26 1.71 -2.78"]}, "heaped": {"shape": "three-dimensional", "raised_atoms": 1, "distances_between_neighbours_ang": [2.81, 2.81, 2.83, 2.83, 2.86, 2.89], "each_atom's_nearest_in_the_slab_ang": ["Al 3.04, O 3.06, O 3.42", "O 3.56", "Al 3.12, O 3.21, O 3.38", "Al 5.11"], "heights_over_the_clean_slab's_highest_atom_but_H_ang": [2.76, 3.29, 2.85, 5.22], "largest_move_of_a_slab_atom_but_H_ang": 0.28, "bader_charge_e": 0.09, "atoms'_Hirshfeld_moments_muB": [0.0, 0.0, 0.0, 0.0], "moment_of_the_cell_muB": 0.0, "highest_filled_and_lowest_empty_level_on_the_mesh_from_the_vacuum_eV": [-5.74, -2.57], "binding_within_the_cluster_lifted_off_and_frozen_eV": 9.03, "binding_of_that_frozen_cluster_to_the_slab_eV": 1.07, "distance_to_its_periodic_image_ang": 10.0, "atoms_from_its_middle_ang": ["Sb 1.52 0.36 -0.77", "Sb -1.06 1.34 -0.24", "Sb -0.75 -1.42 -0.68", "Sb 0.29 -0.28 1.69"], "nearest_slab_atoms_ang": ["Al 1.01 -1.32 -3.25", "O 0.74 0.30 -3.73", "O -0.27 -2.37 -3.70", "O -1.90 -0.36 -3.68", "O 3.30 0.72 -3.67"]}}, "states_in_HSE06+D3(BJ)": {"flat": {"moment_of_the_cell_muB": 0.0, "highest_filled_and_lowest_empty_level_on_the_mesh_from_the_vacuum_eV": [-5.32, -3.02]}, "heaped": {"moment_of_the_cell_muB": 0.0, "highest_filled_and_lowest_empty_level_on_the_mesh_from_the_vacuum_eV": [-5.99, -2.33]}, "clean slab": {"band_edges_from_the_vacuum_on_a_3x3_mesh_through_Gamma_eV": [-7.36, -1.19]}, "D3's_part_of_heaped_less_flat_which_can_jump_with_coordination_eV": 0.53}, "lone_adatom": {"binding_against_the_free_atom_eV": {"r²SCAN+rVV10": 1.1, "PBEsol": 1.17, "rev-vdW-DF2": 1.23, "HSE06+D3(BJ)": 1.18}, "in_r²SCAN+rVV10": {"each_atom's_nearest_in_the_slab_ang": ["O 2.16"], "heights_over_the_clean_slab's_highest_atom_but_H_ang": [2.01], "largest_move_of_a_slab_atom_but_H_ang": 0.42, "bader_charge_e": 0.0, "atoms'_Hirshfeld_moments_muB": [0.9], "moment_of_the_cell_muB": 1.0, "highest_filled_and_lowest_empty_level_on_the_mesh_from_the_vacuum_eV": [-5.03, -3.16]}}, "free_atom's_unpaired_electrons": {"r²SCAN+rVV10": 3.0, "PBEsol": 3.0, "rev-vdW-DF2": 3.0, "HSE06+D3(BJ)": 3.0}, "clean_slab_in_r²SCAN+rVV10": {"band_edges_from_the_vacuum_on_a_3x3_mesh_through_Gamma_eV": [-6.64, -1.28]}, "other_runs": "Those of the lone adatom, the clean slab and the other references are in this pair's record of two atoms, and each smaller cluster's in its own.", "run_times": ["relaxations with a learned potential, and not DFT, 5 runs (144 atoms): 2 to 22 s each on one shared H100.", "search for a cluster's structures on the learned potential PET-MAD-S v1.6.0 (144 atoms): 801 s on 8 vCPUs (AMD EPYC).", "search for a cluster's structures on the learned potential PET-OMat-S v1.0.0 (144 atoms): 878 s on 8 vCPUs (AMD EPYC).", "r²SCAN+rVV10 points of a first look at a cluster, in the DFT code, 9 runs (144 atoms): 151 to 503 s each on 8 vCPUs (AMD EPYC 9755, Intel Xeon).", "r²SCAN+rVV10 points of a first look at a cluster (first steps chosen on PET-OMat-S v1.0.0, corrected to them), in the DFT code, 5 runs (144 atoms): 150 to 681 s each on 8 vCPUs (AMD EPYC, AMD EPYC 9755, Intel Xeon).", "r²SCAN+rVV10 points of a first look at a cluster (first steps chosen on PET-MAD-S v1.6.0, corrected to them), in the DFT code, 5 runs (144 atoms): 135 to 223 s each on 8 vCPUs (AMD EPYC, AMD EPYC 9755, Intel Xeon).", "r²SCAN+rVV10 points that relax a cluster, in the DFT code, 3 runs (144 atoms): 43 to 114 s each on 8 vCPUs (AMD EPYC 9755, Intel Xeon).", "r²SCAN+rVV10 points that relax a cluster (first steps chosen on PET-MAD-S v1.6.0, corrected to them), in the DFT code, 2 runs (144 atoms): 72 to 164 s each on 8 vCPUs (AMD EPYC 9755, Intel Xeon).", "r²SCAN+rVV10 points that relax a cluster (first steps chosen on PET-OMat-S v1.0.0, corrected to them), in the DFT code, 2 runs (144 atoms): 57 to 110 s each on 8 vCPUs (AMD EPYC 9755, Intel Xeon).", "r²SCAN+rVV10 points that relax a cluster, with the search for lower states, in the DFT code, 2 runs (144 atoms): 325 to 736 s each on 16 vCPUs (AMD EPYC, Intel Xeon).", "r²SCAN+rVV10 points that relax a cluster, with the search for lower states (first steps chosen on PET-OMat-S v1.0.0, corrected to them), in the DFT code (144 atoms): 432 s on 16 vCPUs (Intel Xeon).", "r²SCAN+rVV10 points that relax a cluster, with the search for lower states (first steps chosen on PET-MAD-S v1.6.0, corrected to them), in the DFT code (144 atoms): 239 s on 16 vCPUs (Intel Xeon 6975P-C).", "PBEsol points that relax a cluster, with the search for lower states, in the DFT code (144 atoms): 214 s on 16 vCPUs (Intel Xeon 6975P-C).", "rev-vdW-DF2 points that relax a cluster, with the search for lower states, in the DFT code (144 atoms): 596 s on 16 vCPUs (Intel Xeon).", "HSE06+D3(BJ) single point of a cluster on its slab, with the search for lower states, in the DFT code, 2 runs (144 atoms): 789 to 1,665 s each on 32 vCPUs (AMD EPYC, AMD EPYC 9755).", "r²SCAN+rVV10 single points of a cluster lifted off its slab, with the search for lower states, in the DFT code, 2 runs (4 atoms): 84 to 179 s each on 8 vCPUs (AMD EPYC 9755, Intel Xeon).", "PBEsol points that relax a cluster, with the search for lower states (first steps chosen on PET-MAD-S v1.6.0, corrected to them), in the DFT code (144 atoms): 177 s on 16 vCPUs (Intel Xeon 6975P-C).", "rev-vdW-DF2 points that relax a cluster, with the search for lower states (first steps chosen on PET-MAD-S v1.6.0, corrected to them), in the DFT code (144 atoms): 129 s on 16 vCPUs (AMD EPYC)."]}